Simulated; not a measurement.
{"formula": "Y3Pd8Cu", "space_group": "R3m", "property": "orbital make-up of the electronic states", "method": {"name": "r²SCAN, with Löwdin's projections of the states", "program": "our DFT code", "known_error": "In our tests on 61 crystals, our DFT code and VASP agreed within 0.05 eV on a centre and 1 point on a share nine times in ten, but another choice of orbitals often changes a share by 10 to 60% of itself, and typically moves a centre by 0.1 eV, or by 0.3 for an early metal's d and 0.7 for a metal's p."}, "notes": ["Our DFT code projects the states on free atoms' orbitals, made orthogonal by Löwdin's method, and our own script averages over energy, so counts and shares are approximate.", "A shell's centre is the mean energy of the middle 80% of its filled states, over all its element's atoms, and its marks are the means around their 10% and 90% points. Its count includes its share of the bonds, so a formally empty shell has one too.", "Energies are from the Fermi level, and states are counted down to −12 eV, or −17 for Y 4d. A shell may have gaps between its marks, so its centre is a mean and needn't be a level. Weight in a distant band can pull a mark far out, and the centre too.", "Densities of states are of both spins, and are converged to about 5%, except beside narrow peaks and in dips. Those at the Fermi level are averaged over about 0.1 eV, so beside a steep edge they take in its tail.", "The rest of the states lies in shells that aren't named, such as most elements' outer s, or in no orbital, as between the atoms. Most metals' empty p shells aren't projected on, so their neighbours' counts and shares take in part of that weight.", "The d shell of Y is wide enough to take in part of the neighbours' states, so its weight in the filled states and at the Fermi level can be too high."], "values": {"filled_shells": {"Y 4d": {"electrons_per_atom": 1.9, "centre_eV": -2.66, "lower_mark_eV": -4.6, "upper_mark_eV": -0.4}, "Pd 4d": {"electrons_per_atom": 9.3, "centre_eV": -3.0, "lower_mark_eV": -4.7, "upper_mark_eV": -1.2}, "Cu 3d": {"electrons_per_atom": 9.8, "centre_eV": -2.16, "lower_mark_eV": -3.2, "upper_mark_eV": -1.5}}, "states_at_the_fermi_level_per_eV_per_atom": 0.49, "mean_states_per_eV_per_atom_in_ranges_from_the_fermi_level": {"−1.5 to 0 eV": 0.81, "−0.3 to 0 eV": 0.56, "0 to 0.3 eV": 0.35, "0 to 1.5 eV": 0.46}, "shares_at_the_fermi_level_percent": {"Pd 4d": 55, "Y 4d": 21, "Cu 3d": 1, "the rest": 23}, "states_at_the_fermi_level_per_eV_per_atom_of_its_element": {"Y 4d": 0.42, "Pd 4d": 0.4, "Cu 3d": 0.049}}, "structure": {"cell": {"a": 5.338, "c": 26.244}, "sites": [["Y", "3a", 0, 0, 0], ["Y", "3a", 0, 0, 0.1318], ["Y", "3a", 0, 0, 0.5253], ["Pd", "3a", 0, 0, 0.321], ["Pd", "3a", 0, 0, 0.8212], ["Pd", "9b", 0.1669, 0.8331, 0.4045], ["Pd", "9b", 0.1681, 0.8319, 0.9045], ["Cu", "3a", 0, 0, 0.6482]], "relaxed_in": "r²SCAN", "starting_structure": "a guess, made by putting other elements into a known structure and scaling its cell"}, "ground_state": {"method": "r²SCAN", "program": "our DFT code", "energy_above_hull_meV_per_atom": 162, "magnetic_order": "none"}, "notes_on_the_results": {"notes": ["Within 1.5 eV of the Fermi level the density of states, per eV and atom and averaged over about 0.1 eV, is highest (1.73) at the lower end of that range. Within 1.5 eV of the Fermi level it is lowest (0.30) at +0.20 eV."]}, "run_times": {"this_property": ["Our DFT code, r²SCAN single point with density of states (12 atoms, 8×8×8 k-mesh, 15×15×15 k-mesh for the density of states): 64 s on 16 vCPUs (AMD EPYC)."]}}